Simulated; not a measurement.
{"formula": "Ba3(VO)2(PO4)4", "space_group": "P-1", "property": "elastic stiffness", "method": {"name": "r²SCAN, from the stresses under strains of about 1% with the atoms relaxed, at 0 K", "program": "dft", "known_error": "In our tests of r²SCAN on semiconductors and insulators without moments, the bulk modulus was typically 6% from the measured one (167 crystals), and the shear modulus 4%, mostly too high (57)."}, "notes": ["The constants are the independent ones, in Voigt's notation, with x along a and y in the plane of a and b.", "The first three moduli are a polycrystal's, as Hill's means of Reuss's and Voigt's bounds, and they give the sound speeds and the Debye temperature. The hydrostatic bulk modulus is a single crystal's, in the limit of zero pressure. The minimum conductivity is Cahill's estimate of what vibrations alone would carry in the same solid fully disordered, at high temperature, and isn't the crystal's.", "An elastically stable crystal can still have unstable vibrations.", "The remaining notes are on the crystal's structure and ground state.", "The gap in r²SCAN is typically 20 to 30% too narrow, by our tests."], "structure": {"cell": {"a": 4.747, "b": 8.826, "c": 9.494, "alpha": 89.07, "beta": 77.82, "gamma": 79.05}, "sites": [["Ba", "1a", 0, 0, 0], ["Ba", "2i", 0.421, 0.7863, 0.412], ["V", "2i", 0.2522, 0.5998, 0.7682], ["P", "2i", 0.1906, 0.6288, 0.1348], ["P", "2i", 0.2879, 0.1492, 0.2873], ["O", "2i", -0.0031, 0.7548, 0.2378], ["O", "2i", 0.0055, 0.2041, 0.2263], ["O", "2i", 0.0543, 0.4826, 0.1317], ["O", "2i", 0.2042, 0.1006, 0.4431], ["O", "2i", 0.2399, 0.5433, 0.6098], ["O", "2i", 0.2689, 0.6865, 0.9831], ["O", "2i", 0.4417, 0.2886, 0.2932], ["O", "2i", 0.4748, 0.575, 0.1959], ["O", "2i", 0.4717, 0.0162, 0.1895]], "relaxed_in": "r²SCAN", "starting_structure": "a guess, made by putting other elements into another crystal's structure, and relaxing or resizing it with learned potentials"}, "values": {"bulk_modulus_GPa": 58.5, "shear_modulus_GPa": 34.3, "young_modulus_GPa": 86.0, "poisson_ratio": 0.25, "elastically_stable": true, "elastic_constants_GPa": {"C11": 125, "C12": 35.0, "C13": 33.8, "C22": 109, "C23": 40.7, "C33": 96.7, "C44": 31.7, "C55": 34.6, "C66": 39.2, "C14": -1.9, "C15": 2.3, "C16": -14.7, "C24": -8.6, "C25": 8.8, "C26": -18.9, "C34": 1.7, "C35": 1.8, "C36": -3.5, "C45": 4.3, "C46": -0.5, "C56": 1.4}, "density_g_per_cm3": 4.03, "hydrostatic_bulk_modulus_GPa": 55.9, "bulk_modulus_bounds_GPa": [55.9, 61.1], "shear_modulus_bounds_GPa": [32.7, 35.8], "universal_anisotropy_index": 0.57, "bulk_over_shear_modulus": 1.71, "young_moduli_along_x_y_z_GPa": [106, 76.7, 75.9], "linear_compressibilities_along_x_y_z_per_TPa": [5.32, 6.7, 5.89], "longitudinal_sound_speed_km_per_s": 5.09, "transverse_sound_speed_km_per_s": 2.92, "mean_sound_speed_km_per_s": 3.24, "debye_temperature_K": 399, "minimum_lattice_thermal_conductivity_W_per_m_K": 1.0}, "ground_state": {"method": "r²SCAN", "program": "dft", "energy_above_hull_meV_per_atom": 0, "magnetic_order": "none"}, "run_times": {"this_property": ["r²SCAN relaxation in a fixed cell for the elastic constants, 13 runs (27 atoms, 63 k-points): from 21 s (3 steps) to 41 s (7 steps) on 16 vCPUs (AMD EPYC), summing to 7.2 min."]}}